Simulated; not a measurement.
{"material": "P4₂/nmc HfO₂(100) on P6/mmm Li₃N(10-10)", "family": "junctions of semiconductors and insulators", "design": {"substrate": "Li3N", "film": "HfO2 P4_2/nmc", "fit": 1}, "method": "One abrupt interface between two stoichiometric slabs in vacuum, at 0 K, with the film strained to the substrate. Indices are on the axes of each space group's standard setting. Each crystal was relaxed beforehand in r²SCAN+rVV10 in VASP. The learned potential PET-MAD ranked its faces and endings, and with D3 chose the arrangement, and but for magnetic metals and some other magnets set the film's thinning and inner displacements and each slab's far face, which DFT holds as they are. r²SCAN+rVV10 in our DFT code (PAW, 480 eV, dipole correction) relaxed up to 6 Å on each side of the interface, and the same atoms of each slab alone, for up to three pairs of endings. The values are those of the pair with the highest work of separation less the cost of its two cuts, which is the potential's less what the bare slabs gain in DFT. Band edges are those of the unstrained bulk crystals in HSE06, plus any spin–orbit shift from r²SCAN in VASP, lined up by the atoms' potentials in each slab's middle, and followed to the interface along any field there.", "check_against_measurements": {"summary": "The valence offsets were compared with published measurements on 103 pairs, whatever face was measured, and the conduction offsets on 40, many of them derived from measured gaps. They were 0.91 and 0.93 eV off (root mean square). Half of the valence offsets were within 0.38 eV, but 19 missed by over 1 eV, and the worst by 3.9 eV. Sorted afterwards, those with a face that is said to be made neutral by a partly filled plane, or with a warning of a field, did no better than predicting no change, and those with a gap of over 6 eV were about 1.2 eV off. The work and the dipole are unchecked. About a fifth of the library was added after this comparison: most of its magnets, ordered alloys and semimetals, every crystal of over 24 atoms, and those with Pr, Nd or a noble gas.", "properties": {"valence offset": {"bar": "missed, with a mean error in a change of 0.92 eV, against a bar of 0.35 and 1.76 for predicting no change", "least_change_taken_as_resolved": "0.95 eV"}, "conduction offset": {"bar": "missed, with a mean error in a change of 0.70 eV, against a bar of 0.35 and 1.42 for predicting no change", "least_change_taken_as_resolved": "0.95 eV"}}}, "warnings": ["Nothing tests how far the two crystals would react in time, or whether this interface could be grown. Other faces, endings or oxygen contents can give very different values."], "substrate": {"formula": "Li3N", "space_group": "P6/mmm", "lattice_lengths_A": [3.611, 3.611, 3.853], "face": "(10-10)", "cells_in_the_ending": 1, "outer_planes_before_relaxing": "Li, LiN at 1.0 Å, Li at 2.1 Å", "on_the_relaxed_bare_face": "each element's outermost atom lies at a depth of 0.0 Å for Li and 1.0 Å for N", "hse06_gap_eV": 2.01, "r2scan_rvv10_gap_without_spin_orbit_coupling_eV": 1.44, "spin_orbit_coupling_included": false, "bare_ionisation_energy_eV": 3.34, "bare_electron_affinity_eV": 1.33}, "film": {"formula": "HfO2", "space_group": "P4_2/nmc", "lattice_lengths_A": [3.564, 3.564, 5.152], "face": "(100)", "cells_in_the_ending": 1, "outer_planes_before_relaxing": "HfO₂, HfO₂ at 1.8 Å", "on_the_relaxed_bare_face": "each element's outermost atom lies at a depth of 0.0 Å for O and 0.3 Å for Hf", "note": "The lattice lengths are the unstrained crystal's, and the bare levels the strained film's.", "hse06_gap_eV": 6.3, "r2scan_rvv10_gap_without_spin_orbit_coupling_eV": 5.16, "spin_orbit_coupling_included": true, "bare_ionisation_energy_eV": 7.05, "bare_electron_affinity_eV": 0.74}, "fit": "3 cells of HfO₂(100) on 4 of Li₃N(10-10), with [010] along [1-210], in 55.6 Å² and 227 atoms; the film is strained by +1.3% and −0.3% in the plane and −0.4% along its normal", "values": {"valence_offset_eV": -2.29, "conduction_offset_eV": 2.01, "work_of_separation_J_per_m2": 1.81, "shortest_distance_across_A": 1.72, "interface_dipole_eV": 1.42, "alignment": "straddling (type I), with the lower conduction edge in Li₃N and the higher valence edge in Li₃N"}, "standard_errors": {}, "definitions": {"valence_offset_eV": "The film's valence edge less the substrate's.", "conduction_offset_eV": "The film's conduction edge less the substrate's.", "work_of_separation_J_per_m2": "The energy to part the interface into two relaxed slabs, with the film still strained.", "shortest_distance_across_A": "The shortest distance between an atom of the substrate and one of the film.", "interface_dipole_eV": "How far joining raises the film's levels against the substrate's, from where a common vacuum level puts them."}, "search": ["the learned potential PET-MAD, with D3's dispersion, relaxed 32 placings, and has a work of separation of 1.92 J/m² for this one", "Li₃N ends, before relaxing and in one cell of its face, in Li, LiN at 1.0 Å, Li at 2.1 Å", "HfO₂ ends, before relaxing and in one cell of its face, in HfO₂, HfO₂ at 1.8 Å"], "other_endings": [], "bonding": "shortest distance across 1.72 Å (O–Li, the film's atom first); contacts within 1.17 times their covalent radii and 0.7 Å of both atoms' shortest: O–Li 14.4 per nm² at 1.72–2.24 Å, Hf–N 5.4 per nm² at 2.23–2.87 Å, Hf–Li 9.0 per nm² at 2.53–2.93 Å", "structure": {"cell_A": [[3.611, 0.0, 0.0], [0.0, 15.413, 0.0], [0.0, 0.0, 57.6]], "symbols": "Li Li N Li Li Li N Li Li Li N Li Li Li N Li Li Li N Li Li Li N Li Li Li N Li Li Li N Li Li Li N Li Li Li N Li Li Li N Li Li Li N Li Li Li N Li Li Li N Li Li Li N Li Li Li N Li Li Li N Li Li Li N Li Li Li N Li Li Li N Li Li Li N Li Li Li N Li Li Li N Li Li Li N Li Li Li N Li Li Li N Li Li Li N Li Li Li N Li Li Li N Li Li Li N Li Li Li N Li Li Li N Li Hf O O Hf O O Hf O O Hf O O Hf O O Hf O O Hf O O Hf O O Hf O O Hf O O Hf O O Hf O O Hf O O Hf O O Hf O O Hf O O Hf O O Hf O O Hf O O Hf O O Hf O O Hf O O Hf O O Hf O O Hf O O Hf O O Hf O O Hf O O Hf O O Hf O O Hf O O Hf O O Hf O O", "substrate_atoms": 128, "positions_from_the_learned_potential_A": [[0.0, 1.92, 7.24], [1.81, 15.41, 8.24], [1.8, 1.92, 8.3], [3.61, 1.92, 9.33], [1.8, 1.93, 10.35], [0.0, 0.0, 11.4], [3.61, 1.93, 11.39], [1.81, 1.93, 12.42], [0.0, 1.93, 13.46], [1.81, 0.0, 14.5], [1.81, 1.93, 14.5], [3.61, 1.93, 15.55], [1.81, 1.93, 16.59], [0.0, 0.0, 17.63], [0.0, 1.93, 17.63], [1.81, 1.93, 18.67], [0.0, 1.93, 19.72], [1.81, 0.0, 20.76], [1.81, 1.93, 20.76], [3.61, 1.93, 21.8], [1.81, 1.93, 22.84], [0.0, 0.0, 23.89], [0.0, 1.93, 23.89], [1.81, 1.93, 24.93], [0.0, 1.93, 25.97], [1.8, 15.38, 27.05], [1.8, 1.91, 27.0], [3.6, 1.7, 28.07], [1.8, 2.37, 28.92], [3.6, 0.01, 30.13], [3.61, 1.98, 30.13], [1.8, 1.74, 30.81], [0.0, 5.78, 7.24], [1.81, 3.85, 8.24], [1.8, 5.78, 8.3], [3.61, 5.78, 9.33], [1.8, 5.78, 10.35], [0.0, 3.85, 11.4], [3.61, 5.78, 11.39], [1.81, 5.78, 12.42], [0.0, 5.78, 13.46], [1.81, 3.85, 14.5], [1.81, 5.78, 14.5], [3.61, 5.78, 15.55], [1.81, 5.78, 16.59], [0.0, 3.85, 17.63], [0.0, 5.78, 17.63], [1.81, 5.78, 18.67], [0.0, 5.78, 19.72], [1.81, 3.85, 20.76], [1.81, 5.78, 20.76], [3.61, 5.78, 21.8], [1.81, 5.78, 22.84], [0.0, 3.85, 23.89], [0.0, 5.78, 23.89], [1.81, 5.78, 24.93], [0.0, 5.78, 25.97], [1.81, 3.85, 26.89], [1.81, 5.76, 26.99], [3.61, 5.63, 28.06], [1.81, 6.04, 29.15], [3.61, 3.94, 30.15], [0.0, 5.86, 30.12], [1.8, 5.21, 31.14], [0.0, 9.63, 7.24], [1.81, 7.71, 8.24], [1.8, 9.63, 8.3], [3.61, 9.63, 9.33], [1.8, 9.63, 10.35], [0.0, 7.71, 11.4], [3.61, 9.63, 11.39], [1.81, 9.63, 12.42], [0.0, 9.63, 13.46], [1.81, 7.71, 14.5], [1.81, 9.63, 14.5], [3.61, 9.63, 15.55], [1.81, 9.63, 16.59], [0.0, 7.71, 17.63], [0.0, 9.63, 17.63], [1.81, 9.63, 18.67], [0.0, 9.63, 19.72], [1.81, 7.71, 20.76], [1.81, 9.63, 20.76], [3.61, 9.63, 21.8], [1.81, 9.63, 22.84], [0.0, 7.71, 23.89], [0.0, 9.63, 23.89], [1.81, 9.63, 24.93], [0.0, 9.63, 25.97], [1.81, 7.7, 26.95], [1.8, 9.63, 26.89], [3.61, 9.67, 27.92], [1.8, 9.55, 28.95], [3.61, 7.74, 29.79], [3.61, 9.58, 29.79], [1.82, 9.67, 31.09], [0.0, 13.48, 7.24], [1.81, 11.56, 8.24], [1.8, 13.48, 8.3], [3.61, 13.48, 9.33], [1.8, 13.49, 10.35], [0.0, 11.56, 11.4], [3.61, 13.49, 11.39], [1.81, 13.49, 12.42], [0.0, 13.49, 13.46], [1.81, 11.56, 14.5], [1.81, 13.49, 14.5], [3.61, 13.49, 15.55], [1.81, 13.49, 16.59], [0.0, 11.56, 17.63], [0.0, 13.49, 17.63], [1.81, 13.49, 18.67], [0.0, 13.49, 19.72], [1.81, 11.56, 20.76], [1.81, 13.49, 20.76], [3.61, 13.49, 21.8], [1.81, 13.49, 22.84], [0.0, 11.56, 23.89], [0.0, 13.49, 23.89], [1.81, 13.49, 24.93], [0.0, 13.49, 25.97], [1.8, 11.55, 26.99], [1.8, 13.47, 27.1], [3.6, 13.47, 28.13], [1.8, 13.16, 29.48], [3.61, 11.39, 30.06], [3.6, 13.4, 30.45], [1.79, 14.44, 31.33], [0.0, 2.62, 50.03], [1.81, 3.74, 50.36], [1.81, 1.33, 50.3], [1.81, 5.14, 48.77], [0.0, 3.96, 48.52], [0.0, 1.35, 48.49], [3.61, 2.2, 46.58], [1.8, 3.13, 46.57], [1.81, 0.58, 46.73], [1.81, 4.7, 44.91], [3.61, 3.69, 44.91], [3.61, 1.12, 44.91], [3.61, 2.14, 43.13], [1.8, 3.15, 43.13], [1.8, 0.58, 43.13], [1.81, 4.7, 41.36], [3.61, 3.69, 41.36], [3.61, 1.12, 41.36], [3.61, 2.14, 39.58], [1.8, 3.15, 39.58], [1.8, 0.58, 39.58], [1.81, 4.7, 37.81], [3.61, 3.69, 37.81], [3.61, 1.12, 37.81], [3.6, 2.14, 36.06], [1.8, 3.17, 35.97], [1.81, 0.64, 36.05], [1.8, 4.78, 34.27], [3.61, 3.7, 34.1], [0.0, 1.13, 34.24], [3.6, 2.23, 32.53], [1.8, 3.28, 32.2], [1.8, 0.71, 32.35], [0.0, 12.9, 50.03], [1.81, 14.02, 50.36], [1.81, 11.6, 50.3], [1.81, 15.41, 48.77], [0.0, 14.24, 48.52], [0.0, 11.62, 48.49], [3.61, 12.48, 46.58], [1.8, 13.4, 46.57], [1.81, 10.85, 46.73], [1.81, 14.97, 44.91], [3.61, 13.97, 44.91], [3.61, 11.39, 44.91], [3.61, 12.42, 43.13], [1.8, 13.42, 43.13], [1.8, 10.86, 43.13], [1.81, 14.97, 41.36], [3.61, 13.97, 41.36], [3.61, 11.39, 41.36], [3.61, 12.42, 39.58], [1.8, 13.42, 39.58], [1.8, 10.86, 39.58], [1.81, 14.97, 37.81], [3.61, 13.97, 37.81], [3.61, 11.39, 37.81], [3.6, 12.41, 36.03], [1.8, 13.43, 36.06], [1.82, 10.85, 35.99], [1.79, 15.06, 34.22], [3.6, 14.02, 34.32], [0.02, 11.36, 34.22], [3.58, 12.59, 32.55], [1.79, 13.52, 32.8], [1.84, 11.12, 32.32], [0.0, 7.76, 50.03], [1.81, 8.88, 50.36], [1.81, 6.46, 50.3], [1.81, 10.27, 48.77], [0.0, 9.1, 48.52], [0.0, 6.49, 48.49], [3.61, 7.34, 46.58], [1.8, 8.27, 46.57], [1.81, 5.71, 46.73], [1.81, 9.84, 44.91], [3.61, 8.83, 44.91], [3.61, 6.25, 44.91], [3.61, 7.28, 43.13], [1.8, 8.28, 43.13], [1.8, 5.72, 43.13], [1.81, 9.84, 41.36], [3.61, 8.83, 41.36], [3.61, 6.25, 41.36], [3.61, 7.28, 39.58], [1.8, 8.28, 39.58], [1.8, 5.72, 39.58], [1.81, 9.84, 37.81], [3.61, 8.83, 37.81], [3.61, 6.25, 37.81], [3.61, 7.34, 36.1], [1.8, 8.29, 36.08], [1.81, 5.72, 36.06], [1.82, 9.97, 34.04], [0.0, 8.82, 34.19], [0.0, 6.22, 34.37], [3.61, 7.29, 32.66], [1.81, 8.41, 32.44], [1.81, 6.0, 32.67]], "relaxed_positions_A": [[0.0, 1.92, 7.24], [1.81, 15.41, 8.24], [1.8, 1.92, 8.3], [3.61, 1.92, 9.33], [1.8, 1.93, 10.35], [0.0, 0.0, 11.4], [3.61, 1.93, 11.39], [1.81, 1.93, 12.42], [0.0, 1.93, 13.46], [1.81, 0.0, 14.5], [1.81, 1.93, 14.5], [3.61, 1.93, 15.55], [1.81, 1.93, 16.59], [0.0, 0.0, 17.63], [0.0, 1.93, 17.63], [1.81, 1.93, 18.67], [0.0, 1.93, 19.72], [1.81, 0.0, 20.76], [1.81, 1.93, 20.76], [3.61, 1.93, 21.8], [1.81, 1.93, 22.84], [0.0, 0.0, 23.89], [0.0, 1.93, 23.89], [1.81, 1.93, 24.93], [0.0, 1.93, 25.97], [1.8, 15.39, 27.06], [1.8, 1.91, 27.02], [3.61, 1.71, 28.08], [1.8, 2.34, 28.95], [3.59, 0.0, 30.18], [3.61, 1.97, 30.16], [1.8, 1.75, 30.86], [0.0, 5.78, 7.24], [1.81, 3.85, 8.24], [1.8, 5.78, 8.3], [3.61, 5.78, 9.33], [1.8, 5.78, 10.35], [0.0, 3.85, 11.4], [3.61, 5.78, 11.39], [1.81, 5.78, 12.42], [0.0, 5.78, 13.46], [1.81, 3.85, 14.5], [1.81, 5.78, 14.5], [3.61, 5.78, 15.55], [1.81, 5.78, 16.59], [0.0, 3.85, 17.63], [0.0, 5.78, 17.63], [1.81, 5.78, 18.67], [0.0, 5.78, 19.72], [1.81, 3.85, 20.76], [1.81, 5.78, 20.76], [3.61, 5.78, 21.8], [1.81, 5.78, 22.84], [0.0, 3.85, 23.89], [0.0, 5.78, 23.89], [1.81, 5.78, 24.93], [0.0, 5.78, 25.97], [1.81, 3.85, 26.92], [1.81, 5.75, 27.02], [3.61, 5.64, 28.08], [1.81, 6.06, 29.18], [3.61, 3.94, 30.2], [0.0, 5.87, 30.18], [1.81, 5.24, 31.16], [0.0, 9.63, 7.24], [1.81, 7.71, 8.24], [1.8, 9.63, 8.3], [3.61, 9.63, 9.33], [1.8, 9.63, 10.35], [0.0, 7.71, 11.4], [3.61, 9.63, 11.39], [1.81, 9.63, 12.42], [0.0, 9.63, 13.46], [1.81, 7.71, 14.5], [1.81, 9.63, 14.5], [3.61, 9.63, 15.55], [1.81, 9.63, 16.59], [0.0, 7.71, 17.63], [0.0, 9.63, 17.63], [1.81, 9.63, 18.67], [0.0, 9.63, 19.72], [1.81, 7.71, 20.76], [1.81, 9.63, 20.76], [3.61, 9.63, 21.8], [1.81, 9.63, 22.84], [0.0, 7.71, 23.89], [0.0, 9.63, 23.89], [1.81, 9.63, 24.93], [0.0, 9.63, 25.97], [1.81, 7.71, 26.98], [1.81, 9.64, 26.89], [3.61, 9.68, 27.93], [1.81, 9.58, 28.95], [3.61, 7.75, 29.84], [3.62, 9.57, 29.81], [1.82, 9.64, 31.09], [0.0, 13.48, 7.24], [1.81, 11.56, 8.24], [1.8, 13.48, 8.3], [3.61, 13.48, 9.33], [1.8, 13.49, 10.35], [0.0, 11.56, 11.4], [3.61, 13.49, 11.39], [1.81, 13.49, 12.42], [0.0, 13.49, 13.46], [1.81, 11.56, 14.5], [1.81, 13.49, 14.5], [3.61, 13.49, 15.55], [1.81, 13.49, 16.59], [0.0, 11.56, 17.63], [0.0, 13.49, 17.63], [1.81, 13.49, 18.67], [0.0, 13.49, 19.72], [1.81, 11.56, 20.76], [1.81, 13.49, 20.76], [3.61, 13.49, 21.8], [1.81, 13.49, 22.84], [0.0, 11.56, 23.89], [0.0, 13.49, 23.89], [1.81, 13.49, 24.93], [0.0, 13.49, 25.97], [1.8, 11.54, 27.03], [1.8, 13.48, 27.11], [3.6, 13.49, 28.13], [1.79, 13.13, 29.51], [3.58, 11.36, 30.19], [3.59, 13.41, 30.51], [1.77, 14.42, 31.36], [0.01, 2.6, 50.06], [1.81, 3.73, 50.39], [1.81, 1.31, 50.33], [1.81, 5.12, 48.8], [0.01, 3.94, 48.54], [0.01, 1.33, 48.52], [3.61, 2.18, 46.61], [1.81, 3.11, 46.6], [1.81, 0.56, 46.76], [1.81, 4.68, 44.94], [3.61, 3.67, 44.94], [3.61, 1.1, 44.94], [3.61, 2.12, 43.16], [1.81, 3.13, 43.16], [1.81, 0.57, 43.16], [1.81, 4.68, 41.39], [3.61, 3.67, 41.39], [3.61, 1.1, 41.39], [3.61, 2.12, 39.61], [1.81, 3.13, 39.61], [1.81, 0.57, 39.61], [1.81, 4.68, 37.84], [3.61, 3.67, 37.84], [3.61, 1.1, 37.84], [3.61, 2.13, 36.1], [1.81, 3.16, 36.02], [1.8, 0.63, 36.08], [1.81, 4.78, 34.3], [3.61, 3.68, 34.14], [-0.0, 1.12, 34.27], [3.61, 2.23, 32.57], [1.8, 3.27, 32.23], [1.8, 0.7, 32.38], [0.01, 12.88, 50.06], [1.81, 14.0, 50.39], [1.81, 11.58, 50.33], [1.81, 15.39, 48.8], [0.01, 14.22, 48.54], [0.01, 11.61, 48.52], [3.61, 12.46, 46.61], [1.81, 13.39, 46.6], [1.81, 10.83, 46.76], [1.81, 14.95, 44.94], [3.61, 13.95, 44.94], [3.61, 11.37, 44.94], [3.61, 12.4, 43.16], [1.81, 13.4, 43.16], [1.81, 10.84, 43.16], [1.81, 14.95, 41.39], [3.61, 13.95, 41.39], [3.61, 11.37, 41.39], [3.61, 12.4, 39.61], [1.81, 13.4, 39.61], [1.81, 10.84, 39.61], [1.81, 14.95, 37.84], [3.61, 13.95, 37.84], [3.61, 11.37, 37.84], [3.6, 12.39, 36.06], [1.8, 13.42, 36.1], [1.83, 10.83, 36.01], [1.78, 15.05, 34.25], [3.59, 14.02, 34.38], [0.04, 11.35, 34.24], [3.55, 12.61, 32.59], [1.77, 13.52, 32.85], [1.89, 11.11, 32.32], [0.01, 7.74, 50.06], [1.81, 8.86, 50.39], [1.81, 6.45, 50.33], [1.81, 10.26, 48.8], [0.01, 9.08, 48.54], [0.01, 6.47, 48.52], [3.61, 7.32, 46.61], [1.81, 8.25, 46.6], [1.81, 5.7, 46.76], [1.81, 9.82, 44.94], [3.61, 8.81, 44.94], [3.61, 6.24, 44.94], [3.61, 7.26, 43.16], [1.81, 8.27, 43.16], [1.81, 5.7, 43.16], [1.81, 9.82, 41.39], [3.61, 8.81, 41.39], [3.61, 6.24, 41.39], [3.61, 7.26, 39.61], [1.81, 8.27, 39.61], [1.81, 5.7, 39.61], [1.81, 9.82, 37.84], [3.61, 8.81, 37.84], [3.61, 6.24, 37.84], [3.62, 7.34, 36.12], [1.81, 8.27, 36.13], [1.81, 5.71, 36.09], [1.83, 9.96, 34.04], [0.02, 8.8, 34.23], [0.0, 6.2, 34.4], [3.62, 7.27, 32.68], [1.81, 8.41, 32.47], [1.81, 5.98, 32.71]], "largest_force_eV_per_A": 0.038}, "run_times": ["structure search with the learned potential PET-MAD and D3 (227 atoms): 407 s on 16 vCPUs (Intel Xeon).", "r²SCAN+rVV10 potentials and edges of a bulk crystal in our DFT code, 2 runs (4 to 6 atoms): 4 s each on 16 vCPUs (AMD EPYC).", "HSE06 band edges of a bulk crystal in our DFT code, 2 runs (4 to 6 atoms): 6 to 7 s each on 16 vCPUs (AMD EPYC).", "r²SCAN+rVV10 relaxation of a slab in our DFT code, 3 runs (99 to 227 atoms): 80 to 1,664 s each on 16 vCPUs (AMD EPYC, Intel Xeon).", "r²SCAN+rVV10 single point of a slab in our DFT code, 3 runs (99 to 227 atoms): 51 to 402 s each on 16 vCPUs (AMD EPYC)."]}